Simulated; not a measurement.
{"formula": "Mg14ZnAl", "space_group": "P4/mmm", "property": "plasma frequency and Fermi velocity", "method": {"name": "r²SCAN", "program": "The DFT code and BoltzTraP2 26.3.1", "known_error": "In our tests on 28 metals, its plasma frequencies missed the measured ones by 13% in the median and were mostly too high, most of all in the magnets Fe and FeSn, at 1.7 and 2.6 times the measured."}, "notes": ["BoltzTraP2 interpolated the bands from 7260 irreducible k-points. The sums over the Fermi surface are at 300 K, without spin–orbit coupling. The plasma frequency is Drude's, unscreened. All electrons are taken to have one mean free path λ, which isn't calculated. Correlations that make electrons heavier are left out."], "values": {"plasma_frequency_eV": 7.0, "rms_fermi_velocity_1e5_m_per_s": 10.2, "resistivity_times_mean_free_path_1e-16_ohm_m2": 10.7, "lowest_plasma_frequency_eV": 6.89, "highest_plasma_frequency_eV": 7.2, "resistivity_times_mean_free_path_along_best_axis_1e-16_ohm_m2": 10.2, "resistivity_times_mean_free_path_along_worst_axis_1e-16_ohm_m2": 11.0}, "structure": {"cell": {"a": 6.254, "c": 8.782}, "sites": [["Mg", "1a", 0, 0, 0], ["Mg", "1c", 0.5, 0.5, 0], ["Mg", "2e", 0, 0.5, 0.5], ["Mg", "2f", 0, 0.5, 0], ["Mg", "8r", 0.2485, 0.2485, 0.2622], ["Zn", "1b", 0, 0, 0.5], ["Al", "1d", 0.5, 0.5, 0.5]], "relaxed_in": "r²SCAN", "starting_structure": "a guess, made by putting other elements into a known structure and scaling its cell"}, "ground_state": {"method": "r²SCAN", "program": "dft", "energy_above_hull_meV_per_atom": 33, "magnetic_order": "none"}, "notes_on_the_results": {"notes": ["The plasma frequency is 6.89 eV in the ab plane and 7.20 along c, with a root mean square of 7.00. On their own k-mesh, these sums have 0.39 states per eV and atom at the Fermi level.", "The resistivity times λ is 11.0 × 10⁻¹⁶ Ω m² in the ab plane and 10.2 along c, with a harmonic mean of 10.7."]}, "run_times": {"this_property": ["r²SCAN single point with band energies, 17 runs (16 atoms, 150 k-points): from 9 s (bands at 32 k-points) to 2.5 min (bands at 1,815 k-points) on 16 vCPUs (Intel Xeon), summing to 16 min.", "BoltzTraP2, band interpolation and Boltzmann transport, 6 runs (16 atoms): from 8 s (8 bands, 32 irreducible k-points) to 60 s (9 bands, 2,640 irreducible k-points) on 4 vCPUs (AMD EPYC), summing to 1.9 min.", "BoltzTraP2, band interpolation and Boltzmann transport (16 atoms, 9 bands, 7,260 irreducible k-points): 3.9 min on 32 vCPUs (Intel Xeon).", "Together these used 6.4 vCPU-hours."]}}